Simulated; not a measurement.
{"formula": "ScAs3S6", "space_group": "P2_1/m", "property": "phonon spectrum", "method": {"name": "harmonic phonons by finite displacements in r²SCAN+rVV10", "program": "Our DFT code for the forces and phonopy 4.13 for the interpolation, with our own scripts for the force constants and sums", "known_error": "In our tests of r²SCAN, 11 of 136 crystals with a measured structure had an imaginary mode, and in 7 crystals whose lowest mode was at 20i to 73i cm⁻¹, VASP's lay within 9 cm⁻¹ of it."}, "notes": ["The force constants are from frozen waves at 8 distinct wavevectors, on a superlattice that is at least 7 Å across.", "The LO–TO splitting is from Born charges and ε∞ found by perturbation theory in our DFT code with r²SCAN.", "The zone's boundary is listed only where a wave doubles the cell.", "The dispersion's lines are in the reciprocal axes of the conventional cell, and run from Γ up to the wave that doubles the primitive cell. A point with * is interpolated, which is least sure for the lowest branches, and can make a real mode imaginary. At ζ = 0 the longitudinal modes have their shift for that direction. On a superlattice under 10 Å across, a low mode with * can be off by half or more, as one was in our test of HfVGe.", "A negative frequency is an imaginary one.", "Wavevectors q are in the reciprocal axes of the conventional cell."], "caution": "Some of these results are doubtful; see the notes after them.", "structure": {"cell": {"a": 10.921, "b": 3.531, "c": 11.407, "beta": 101.94}, "sites": [["Sc", "2e", 0.1827, 0.25, 0.0266], ["As", "2e", 0.3308, 0.25, 0.426], ["As", "2e", 0.6021, 0.25, 0.1546], ["As", "2e", 0.9607, 0.25, 0.72], ["S", "2e", 0.1191, 0.25, 0.4318], ["S", "2e", 0.2558, 0.25, 0.7905], ["S", "2e", 0.6226, 0.25, 0.4379], ["S", "2e", 0.6296, 0.25, 0.9642], ["S", "2e", 0.7835, 0.25, 0.7922], ["S", "2e", 0.9636, 0.25, 0.1042]], "relaxed_in": "r²SCAN+rVV10", "starting_structure": "a guess, made by putting other elements into a known structure and scaling its cell"}, "values": {"has_imaginary_modes": true, "most_imaginary_frequency_cm-1": -58, "most_imaginary_at": "q = (0, 1/2, 1/2)", "highest_frequency_cm-1": 396, "optical_frequencies_at_gamma_cm-1": [-16, 14, 43, 58, 62, 70, 73, 75, 76, 81, 93, 95, 97, 109, 116, 132, 139, 139, 150, 154, 163, 167, 168, 172, 174, 180, 194, 200, 207, 210, 213, 224, 229, 232, 242, 248, 252, 253, 255, 259, 262, 262, 266, 273, 277, 298, 303, 324, 335, 357, 360, 366, 372, 378, 381, 390, 392], "frequencies_at_zone_boundary_cm-1": {"q = (0, 1/2, 1/2)": [-58, -58, 88, 88, 96, 96, 105, 105, 111, 111, 127, 127, 133, 133, 133, 133, 135, 135, 144, 144, 155, 155, 160, 160, 175, 175, 188, 188, 199, 199, 201, 201, 222, 222, 241, 241, 246, 246, 261, 261, 273, 273, 279, 279, 284, 284, 289, 289, 290, 290, 298, 298, 310, 310, 334, 334, 360, 360, 379, 379], "q = (1/2, 1/2, 0)": [-57, -57, 87, 87, 97, 97, 104, 104, 111, 111, 126, 126, 131, 131, 135, 135, 139, 139, 142, 142, 155, 155, 160, 160, 174, 174, 187, 187, 197, 197, 203, 203, 222, 222, 241, 241, 247, 247, 261, 261, 274, 274, 278, 278, 284, 284, 287, 287, 289, 289, 303, 303, 308, 308, 334, 334, 360, 360, 379, 379], "q = (1/2, 1/2, 1/2)": [-57, -57, 88, 88, 99, 99, 102, 102, 112, 112, 128, 128, 131, 131, 133, 133, 136, 136, 143, 143, 155, 155, 160, 160, 174, 174, 189, 189, 197, 197, 202, 202, 222, 222, 242, 242, 246, 246, 261, 261, 273, 273, 279, 279, 285, 285, 289, 289, 292, 292, 298, 298, 306, 306, 334, 334, 360, 360, 379, 379], "q = (0, 1/2, 0)": [-57, -57, 86, 86, 94, 94, 107, 107, 112, 112, 122, 122, 132, 132, 136, 136, 140, 140, 142, 142, 155, 155, 160, 160, 174, 174, 188, 188, 200, 200, 202, 202, 221, 221, 240, 240, 246, 246, 260, 260, 271, 271, 278, 278, 284, 284, 289, 289, 290, 290, 297, 297, 310, 310, 335, 335, 360, 360, 379, 379], "q = (1/2, 0, 1/2)": [-19, 15, 33, 34, 36, 39, 53, 53, 62, 70, 72, 75, 80, 92, 105, 105, 107, 114, 130, 139, 144, 147, 150, 162, 167, 168, 168, 172, 185, 193, 199, 207, 207, 213, 225, 229, 245, 246, 249, 254, 256, 257, 258, 259, 262, 270, 277, 280, 301, 302, 332, 337, 355, 366, 369, 372, 376, 384, 388, 396], "q = (0, 0, 1/2)": [-17, 16, 20, 32, 34, 36, 53, 57, 59, 64, 73, 74, 79, 92, 95, 110, 116, 130, 132, 139, 143, 151, 160, 162, 164, 167, 173, 175, 183, 194, 200, 207, 209, 216, 224, 231, 234, 245, 247, 249, 250, 258, 259, 262, 267, 272, 279, 285, 303, 306, 324, 335, 355, 367, 368, 375, 377, 383, 390, 393], "q = (1/2, 0, 0)": [-14, 14, 20, 24, 45, 47, 51, 58, 61, 65, 68, 76, 85, 90, 107, 108, 108, 120, 134, 136, 139, 150, 157, 160, 167, 168, 168, 171, 188, 193, 200, 204, 207, 213, 225, 229, 247, 247, 248, 250, 251, 256, 259, 260, 262, 271, 276, 287, 305, 328, 329, 332, 355, 359, 368, 376, 378, 381, 388, 396]}, "dispersion_cm-1": {"(ζ, 0, 0)": {"ζ = 0": [-16, 0, 0, 0, 14, 43, 58, 62, 70, 73, 75, 77, 81, 95, 97, 100, 109, 122, 139, 139, 145, 151, 154, 163, 167, 168, 172, 175, 187, 194, 200, 208, 210, 213, 224, 232, 235, 242, 248, 252, 253, 255, 259, 262, 266, 272, 277, 287, 303, 322, 329, 335, 357, 361, 366, 377, 378, 382, 390, 393], "ζ = 1/4*": [-14, 10, 14, 25, 27, 35, 60, 62, 66, 68, 70, 76, 87, 91, 98, 108, 108, 119, 138, 139, 141, 150, 156, 164, 165, 168, 171, 172, 187, 194, 200, 206, 208, 212, 224, 231, 242, 244, 248, 250, 252, 256, 260, 262, 263, 271, 277, 287, 304, 325, 329, 334, 356, 360, 367, 377, 378, 382, 388, 394], "ζ = 1/2": [-14, 14, 20, 24, 45, 47, 51, 58, 61, 65, 68, 76, 85, 90, 107, 108, 108, 120, 134, 136, 139, 150, 157, 160, 167, 168, 168, 171, 188, 193, 200, 204, 207, 213, 225, 229, 247, 247, 248, 250, 251, 256, 259, 260, 262, 271, 276, 287, 305, 328, 329, 332, 355, 359, 368, 376, 378, 381, 388, 396]}, "(0, ζ, 0)": {"ζ = 0": [0, 0, 0, 14, 43, 57, 58, 67, 70, 73, 75, 76, 81, 93, 95, 97, 116, 124, 132, 139, 139, 150, 154, 167, 168, 171, 172, 174, 180, 200, 203, 207, 210, 213, 227, 229, 232, 248, 252, 252, 255, 259, 262, 262, 266, 273, 277, 298, 303, 324, 326, 335, 357, 359, 366, 372, 378, 381, 390, 392], "ζ = 1/4*": [-16, 44, 52, 61, 66, 72, 74, 87, 89, 97, 111, 115, 123, 125, 127, 130, 131, 132, 136, 144, 151, 155, 156, 159, 168, 179, 188, 195, 199, 199, 214, 221, 222, 230, 231, 233, 240, 244, 247, 248, 262, 264, 270, 275, 278, 278, 282, 287, 292, 301, 318, 325, 333, 335, 338, 349, 362, 364, 382, 383], "ζ = 11/24*": [-57, -53, 86, 86, 92, 95, 103, 106, 108, 113, 120, 122, 132, 132, 135, 138, 141, 141, 143, 145, 152, 159, 159, 162, 175, 176, 188, 190, 198, 200, 201, 203, 221, 222, 240, 240, 246, 247, 259, 260, 269, 273, 278, 279, 284, 284, 285, 289, 290, 293, 298, 298, 309, 312, 334, 335, 360, 360, 379, 379], "ζ = 1/2": [-57, -57, 86, 86, 94, 94, 107, 107, 112, 112, 122, 122, 132, 132, 136, 136, 140, 140, 142, 142, 155, 155, 160, 160, 174, 174, 188, 188, 200, 200, 202, 202, 221, 221, 240, 240, 246, 246, 260, 260, 271, 271, 278, 278, 284, 284, 289, 289, 290, 290, 297, 297, 310, 310, 335, 335, 360, 360, 379, 379]}, "(0, 0, ζ)": {"ζ = 0": [-16, 0, 0, 0, 14, 43, 58, 62, 70, 73, 75, 77, 81, 95, 97, 99, 109, 124, 139, 139, 148, 152, 154, 163, 167, 168, 172, 175, 181, 194, 200, 207, 210, 213, 224, 232, 234, 242, 248, 252, 253, 255, 259, 262, 266, 272, 277, 289, 303, 309, 325, 335, 357, 366, 367, 374, 378, 383, 390, 393], "ζ = 1/4*": [-16, 8, 14, 19, 21, 40, 58, 61, 67, 68, 73, 74, 79, 92, 95, 109, 111, 125, 137, 139, 147, 150, 158, 163, 165, 168, 172, 175, 182, 194, 200, 207, 209, 214, 224, 232, 234, 243, 248, 250, 252, 256, 259, 262, 266, 273, 278, 287, 302, 308, 324, 336, 356, 367, 367, 375, 378, 383, 390, 393], "ζ = 1/2": [-17, 16, 20, 32, 34, 36, 53, 57, 59, 64, 73, 74, 79, 92, 95, 110, 116, 130, 132, 139, 143, 151, 160, 162, 164, 167, 173, 175, 183, 194, 200, 207, 209, 216, 224, 231, 234, 245, 247, 249, 250, 258, 259, 262, 267, 272, 279, 285, 303, 306, 324, 335, 355, 367, 368, 375, 377, 383, 390, 393]}}, "density_of_states": {"bin_width_cm-1": 20, "percent_of_modes": [1, 2, 2, 4, 6, 6, 7, 8, 5, 5, 6, 5, 7, 9, 6, 4, 4, 2, 5, 3], "percent_imaginary": 1.8}, "mean_frequency_cm-1": null, "zero_point_energy_meV_per_atom": null, "vibrational_entropy_J_per_K_mol_atoms": null, "isochoric_heat_capacity_J_per_K_mol_atoms": null}, "ground_state": {"method": "r²SCAN+rVV10", "program": "our DFT code", "energy_above_hull_meV_per_atom": 63, "magnetic_order": "none"}, "notes_on_the_results": {"notes": ["There are imaginary modes at 8 of the 8 wavevectors that were calculated. The lowest calculated mode is 58i cm⁻¹ at q = (0, 1/2, 1/2). It has 90% of its kinetic energy on As. As moves furthest. So the crystal would distort at 0 K, unless zero-point motion prevents it. Heat can make such a structure stable, which harmonic phonons can't show.", "The optical frequencies at Γ are without the shift of the longitudinal modes, which takes none above the highest.", "The sums over the modes don't count as values, since they need every mode to be real. With every imaginary mode, which is 1.8% of all, taken as a real one of the same size, the sums over the zone give a mean frequency of 204 cm⁻¹, a zero-point energy of 37.9 meV per atom, and at 298 K an entropy of 30.5 and a heat capacity of 22.7 J/(K·mol of atoms).", "The remaining notes are on the crystal's structure and ground state.", "At its size, the gap in r²SCAN+rVV10 is typically 20 to 40% too narrow, by our tests, and can be under half the real one."]}, "run_times": {"this_property": ["Our DFT code, r²SCAN+rVV10 single point, 161 runs: from 22 s (20 atoms, 144 k-points) to 2.1 min (40 atoms, 72 k-points) on 16 vCPUs, summing to 3.1 h.", "Our DFT code, r²SCAN DFPT permittivity and Born charges with their ground state (20 atoms, 96 k-points, further k-points of its own for the field's response): 2.8 min on 16 vCPUs (AMD EPYC).", "phonopy, phonon spectrum and thermal properties from given force constants (20 atoms): 5 s on 4 vCPUs (AMD EPYC).", "phonopy, phonon density of states from given force constants (20 atoms): 3 s on 4 vCPUs (AMD EPYC).", "phonopy, phonon dispersion from given force constants (20 atoms): 2 s on 4 vCPUs (AMD EPYC).", "Together these used 50 vCPU-hours."]}}